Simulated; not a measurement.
{"material": "Pm-3m SrHg(110) on Pnma Sb₂S₃(100)", "family": "metals on semiconductors and insulators", "design": {"substrate": "Sb2S3", "film": "SrHg", "fit": 1}, "method": "One abrupt interface between two stoichiometric slabs in vacuum, at 0 K, with the film strained to the substrate. Indices are on the axes of each space group's standard setting. Each crystal was relaxed beforehand in r²SCAN+rVV10 in VASP. The learned potential PET-MAD ranked its faces and endings, and with D3 chose the arrangement, and but for magnetic metals and some other magnets set the film's thinning and inner displacements and each slab's far face, which DFT holds as they are. r²SCAN+rVV10 in our DFT code (PAW, 480 eV, dipole correction) relaxed up to 6 Å on each side of the interface, and the same atoms of each slab alone, for up to three pairs of endings. The values are those of the pair with the highest work of separation less the cost of its two cuts, which is the potential's less what the bare slabs gain in DFT. Band edges are those of the unstrained bulk crystals in HSE06, plus any spin–orbit shift from r²SCAN in VASP, lined up by the atoms' potentials in each slab's middle, and followed to the interface along any field there.", "check_against_measurements": {"summary": "The barriers were compared with published measurements on 249 pairs, whatever face was measured and with a pair's two barriers related by its measured gap, and were 0.45 eV off for electrons and 0.53 for holes (root mean square), with the largest misses on wide gaps. Their differences between two substrates under one metal beat predicting none, though for electrons only narrowly without the gaps of over 5 eV, but those between two metals on one substrate didn't: they were 0.44 eV off against 0.38, though 70% of those measured at 0.2 eV or more had the right sign. The works were compared with those of 62 pairs, mostly from liquid drops on ceramics or glass and then raised by 28% (the median by which the solid metals' calculated surface energies exceed their liquids' measured surface tensions), and were 0.76 J/m² too high on average, most of all on nitrides, SiC and diamond, and their differences were worse than predicting none (1.04 against 0.54 J/m²). The dipole is unchecked. Where two metals' barriers were calculated to differ by 0.65 eV or more, the measured difference was typically a third of that, so a ranking of metals is the calculation's, and may not hold in real contacts. The 25 electron barriers that were calculated at 0.6 eV or less, with 1.5 eV or more for holes, were 0.5 eV too low on average. About a fifth of the library was added after this comparison: most of its magnets, ordered alloys and semimetals, every crystal of over 24 atoms, and those with Pr, Nd or a noble gas. Eleven electron barriers with those metals, seven of them Cr's, were then 0.77 eV off, or 0.43 without Cr on BN, which was 2.2 eV too low. Three more were stopped unfinished.", "properties": {"electron barrier": {"bar": "missed, with an error in a change of substrate of 0.63 eV, against a bar of 0.40 and 1.31 for predicting no change", "least_change_taken_as_resolved": "0.65 eV"}, "hole barrier": {"bar": "missed, with an error in a change of substrate of 0.80 eV, against a bar of 0.40 and 1.71 for predicting no change", "least_change_taken_as_resolved": "0.8 eV"}}, "failed": {"a barrier's change between two metals on one substrate": "an error of 0.44 eV, against a bar of 0.40 and 0.38 for predicting no change", "work of separation": "an error in a change of 1.04 J/m², against a bar of 0.45 and 0.54 for predicting no change"}}, "known_limit": "Against measurements of liquid metals on crystals with a gap, this method's works of separation did worse than predicting no change. They are those of ideal, clean faces, and can be many times the measured ones, above all on diamond, SiC and nitrides.", "warnings": ["Nothing tests how far the two crystals would react in time, or whether this interface could be grown. Other faces, endings or oxygen contents can give very different values."], "caution": "Some of these results are doubtful; see the notes after them.", "substrate": {"formula": "Sb2S3", "space_group": "Pnma", "lattice_lengths_A": [11.443, 3.839, 11.22], "face": "(100)", "cells_in_the_ending": 1, "outer_planes_before_relaxing": "S, SbS at 0.8 Å, SbS at 1.9 Å, SbS at 2.8 Å", "on_the_relaxed_bare_face": "each element's outermost atom lies at a depth of 0.0 Å for S and 0.7 Å for Sb", "hse06_gap_eV": 1.78, "r2scan_rvv10_gap_without_spin_orbit_coupling_eV": 1.47, "spin_orbit_coupling_included": true, "bare_ionisation_energy_eV": 5.78, "bare_electron_affinity_eV": 4.0}, "film": {"formula": "SrHg", "space_group": "Pm-3m", "lattice_lengths_A": [3.949, 3.949, 3.949], "face": "(110)", "cells_in_the_ending": 1, "outer_planes_before_relaxing": "SrHg, SrHg at 2.8 Å", "on_the_relaxed_bare_face": "each element's outermost atom lies at a depth of 0.0 Å for Sr and 0.3 Å for Hg", "note": "The lattice lengths are the unstrained crystal's, and the bare levels the strained film's.", "bare_work_function_eV": 2.95}, "fit": "2 cells of SrHg(110) on 1 of Sb₂S₃(100), with [001] along [010], in 43.1 Å² and 60 atoms; the film is strained by +0.5% and −2.8% in the plane and +1.2% along its normal", "values": {"electron_barrier_eV": 0.53, "hole_barrier_eV": 1.25, "work_of_separation_J_per_m2": 1.57, "shortest_distance_across_A": 2.77, "interface_dipole_eV": -1.58}, "standard_errors": {}, "definitions": {"electron_barrier_eV": "The substrate's conduction edge less the Fermi level.", "hole_barrier_eV": "The Fermi level less the substrate's valence edge.", "work_of_separation_J_per_m2": "The energy to part the interface into two relaxed slabs, with the film still strained.", "shortest_distance_across_A": "The shortest distance between an atom of the substrate and one of the film.", "interface_dipole_eV": "How far joining raises the film's levels against the substrate's, from where a common vacuum level puts them."}, "search": ["the learned potential PET-MAD, with D3's dispersion, relaxed 32 placings, and has a work of separation of 1.08 J/m² for this one", "Sb₂S₃ ends, before relaxing and in one cell of its face, in S, SbS at 0.8 Å, SbS at 1.9 Å, SbS at 2.8 Å", "SrHg ends, before relaxing and in one cell of its face, in SrHg, SrHg at 2.8 Å"], "other_endings": [], "bonding": "shortest distance across 2.77 Å (Hg–S, the film's atom first); contacts within 1.17 times their covalent radii and 0.7 Å of both atoms' shortest: Hg–S 2.3 per nm² at 2.77 Å, Sr–S 13.9 per nm² at 2.90–3.00 Å, Sr–Sb 2.3 per nm² at 3.58 Å", "structure": {"cell_A": [[3.839, 0.0, 0.0], [0.0, 11.22, 0.0], [0.0, 0.0, 48.0]], "symbols": "S Sb S S Sb Sb S S Sb S S Sb S S Sb Sb S S Sb S S Sb S S Sb Sb S S Sb S S Sb S S Sb Sb S S Sb S Sr Hg Sr Hg Sr Hg Sr Hg Sr Hg Sr Hg Sr Hg Sr Hg Sr Hg Sr Hg", "substrate_atoms": 40, "positions_from_the_learned_potential_A": [[0.95, 2.08, 6.57], [2.87, 0.43, 7.26], [2.87, 4.95, 7.31], [0.96, 9.77, 8.38], [0.95, 3.83, 8.49], [2.87, 7.6, 9.24], [2.87, 1.31, 9.53], [0.95, 6.25, 10.28], [0.95, 10.8, 10.62], [2.87, 9.02, 11.29], [0.96, 3.47, 12.3], [2.88, 5.22, 12.95], [2.88, 0.68, 13.22], [0.96, 6.98, 14.07], [0.96, 1.95, 14.31], [2.88, 9.27, 14.97], [2.88, 4.24, 15.21], [0.96, 10.54, 16.06], [0.96, 6.0, 16.33], [2.88, 7.75, 16.99], [0.96, 2.14, 18.02], [2.88, 0.39, 18.67], [2.88, 4.93, 18.94], [0.96, 9.85, 19.79], [0.96, 3.66, 20.04], [2.88, 7.56, 20.69], [2.88, 1.37, 20.94], [0.96, 6.29, 21.78], [0.96, 10.83, 22.06], [2.88, 9.08, 22.71], [0.97, 3.54, 23.8], [2.9, 5.39, 24.32], [2.89, 0.81, 24.71], [0.97, 7.03, 25.35], [0.97, 2.11, 25.79], [2.88, 9.69, 26.14], [2.89, 4.33, 26.91], [0.96, 10.73, 27.52], [0.97, 6.16, 27.73], [2.89, 7.95, 28.19], [0.97, 9.08, 41.43], [2.88, 6.28, 41.28], [0.97, 6.28, 38.56], [2.89, 9.09, 38.65], [0.97, 9.09, 35.78], [2.89, 6.28, 35.78], [0.97, 6.26, 33.07], [2.89, 9.1, 32.92], [0.97, 9.11, 30.11], [2.89, 5.84, 30.55], [0.97, 3.47, 41.43], [2.88, 0.67, 41.28], [0.97, 0.67, 38.56], [2.89, 3.48, 38.65], [0.97, 3.48, 35.78], [2.89, 0.67, 35.78], [0.97, 0.71, 33.02], [2.89, 3.43, 32.53], [0.96, 3.22, 29.27], [2.88, 0.7, 30.39]], "relaxed_positions_A": [[0.95, 2.08, 6.57], [2.87, 0.43, 7.26], [2.87, 4.95, 7.31], [0.96, 9.77, 8.38], [0.95, 3.83, 8.49], [2.87, 7.6, 9.24], [2.87, 1.31, 9.53], [0.95, 6.25, 10.28], [0.95, 10.8, 10.62], [2.87, 9.02, 11.29], [0.96, 3.47, 12.3], [2.88, 5.22, 12.95], [2.88, 0.68, 13.22], [0.96, 6.98, 14.07], [0.96, 1.95, 14.31], [2.88, 9.27, 14.97], [2.88, 4.24, 15.21], [0.96, 10.54, 16.06], [0.96, 6.0, 16.33], [2.88, 7.75, 16.99], [0.96, 2.14, 18.02], [2.88, 0.39, 18.67], [2.88, 4.93, 18.94], [0.96, 9.85, 19.79], [0.96, 3.66, 20.04], [2.88, 7.56, 20.69], [2.88, 1.37, 20.94], [0.96, 6.29, 21.78], [0.96, 10.83, 22.06], [2.88, 9.08, 22.71], [1.06, 3.76, 24.04], [1.06, 6.13, 24.86], [2.94, 0.79, 24.78], [1.0, 9.07, 25.42], [1.03, 2.15, 25.82], [2.92, 9.98, 26.78], [2.94, 3.77, 27.7], [1.01, 11.12, 28.95], [1.13, 5.72, 27.83], [2.94, 7.71, 28.2], [1.01, 8.74, 41.71], [2.93, 5.94, 41.56], [1.01, 5.94, 38.84], [2.93, 8.75, 38.93], [1.01, 8.75, 36.06], [2.93, 5.94, 36.06], [1.01, 5.95, 33.4], [2.93, 8.76, 33.15], [1.01, 8.51, 30.26], [2.93, 5.49, 30.9], [1.01, 3.13, 41.71], [2.93, 0.33, 41.56], [1.01, 0.33, 38.84], [2.93, 3.14, 38.93], [1.01, 3.14, 36.06], [2.93, 0.33, 36.06], [1.01, 0.35, 33.4], [2.93, 3.09, 32.85], [1.02, 2.69, 29.73], [2.93, 0.08, 30.95]], "largest_force_eV_per_A": 0.031}, "notes_on_the_results": {"warnings": ["The joined cell has rearranged, moving an atom of S in Sb₂S₃ by 2.1 Å, and another search could end elsewhere."]}, "run_times": ["structure search with the learned potential PET-MAD and D3 (60 atoms): 86 s on 16 vCPUs (Intel Xeon).", "r²SCAN+rVV10 potentials and edges of a bulk crystal in our DFT code (20 atoms): 6 s on 16 vCPUs (AMD EPYC).", "HSE06 band edges of a bulk crystal in our DFT code (20 atoms): 18 s on 16 vCPUs (AMD EPYC).", "r²SCAN+rVV10 relaxation of a slab in our DFT code, 3 runs (20 to 60 atoms): 38 to 322 s each on 16 vCPUs (AMD EPYC).", "r²SCAN+rVV10 single point of a slab in our DFT code, 3 runs (20 to 60 atoms): 22 to 122 s each on 16 vCPUs (AMD EPYC)."]}